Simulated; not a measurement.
{"reaction": "Ti(CH3)Br3 + Al(CH3)3 → Ti(CH3)2Br2 + Al(CH3)2Br", "what": "Exchange of ligands in the gas: Br on Ti changes places with CH3 on the Al of Al(CH3)3.", "about": "One reaction of two uncharged molecules in the gas. The first is a precursor for atomic layer or chemical vapour deposition, a fragment of one or the product of its earlier exchanges, and the other a co-reactant, etchant, by-product or radical that it may meet. Such reactions run where doses overlap, and are only analogues of those on a surface. The reaction was listed by rule, so the same pair may react faster in another way, and its molecules may never have been made. Each is taken as a monomer, though some, such as BH3 and many of Al's, dimerise. Formulas show which atoms are joined, and no multiple bonds.", "method": {"program": "PySCF 2.15.1, in Gaussian basis sets with density fitting. Elements beyond Kr have scalar-relativistic core potentials, and lighter ones no relativity.", "search": "The learned potential OrbMol-v2 searched each molecule's shapes, conformers and spins. It sought the path from random guesses with the bonds half made, and by drawing the free molecules together, and followed each saddle down on both sides. Isomers of one complex are taken to interconvert freely.", "structures": "The lowest few forms of each molecule and the lowest path's saddles were relaxed in ωB97X-D3(BJ), in def2-TZVP with def2-SVP on C and H. So were that path's intermediates, and the reactants' complex and the deepest one where the potential binds them by over 34 kJ/mol, in one whole spin. That functional also gave the harmonic vibrations (by finite differences), the dipoles, the Mayer bond orders and the Hirshfeld charges, whose free atoms are spherical, spin-restricted Hartree–Fock ones.", "energies": "Single points on those structures in def2-TZVPD, with no counterpoise correction. ωB97M-V is the main method, and each molecule has the spin that is lowest in it. Open shells are unrestricted, and so is a singlet saddle, pair's complex or molecule with a partly filled d shell, where ωB97X-D3(BJ) finds that lower. Those states were tested for stability only in that functional, from which the others start. The d⁰ molecules of Cr, Ru and Os were tested too, unless a doubt says otherwise, but are taken as open shells only where all four functionals prefer that by 8 kJ/mol or more, since exact exchange favours it. Other singlet molecules are restricted and untested. r²SCAN has no exact exchange, and usually puts barriers too low. Spin–orbit coupling is left out, but for the levels of free O, OH and halogen atoms, which are from separate first-order PBE0 runs in our DFT code.", "CCSD(T)": "On restricted Hartree–Fock orbitals with a frozen core, in def2-TZVPP, plus MP2's change on going to def2-QZVPP. It isn't extrapolated to a complete basis. Transition metals' outer s and p shells, and the d shells of Ga to Br and In to I, are correlated in these valence bases with no counterpoise correction, which overbinds their saddles and complexes (by up to 26 kJ/mol, or 39%, in a few tests in MP2).", "thermal_terms": "Ideal gases at 1 bar, of rigid rotors with unscaled harmonic vibrations, each in one conformer. The entropy of modes under about 100 cm⁻¹ is damped by Grimme's formula. All the methods share these terms.", "rates": "Transition-state theory from the free reactants over each saddle, with Eckart's tunnelling. That is in series with their meeting, as hard spheres 5 Å across, and with the products' parting, by detailed balance with such a meeting (or for a single product, with its falling apart at kT/h). They're forward rates, in the limit of high pressure, with any complex in a steady state. An error of 10 kJ/mol changes one eightfold at 300 °C. The shared entropies' error can be tenfold too, and isn't in the spread."}, "known_errors": ["Against measurements on small molecules, ωB97M-V missed three of our five marks. Its reaction enthalpies are off by 7 kJ/mol on average (8%) in 27 cases with no transition metal, which passed, and by 20 (24%) in 14 with one, which missed. Its 16 rates of abstraction are off threefold on average, which passed. Its 12 other rates are off twentyfold, and their changes between like cases by 106%, which missed. The worst are its only two of transition metals: Ti(NMe2)4 with NH3 is ten million times too slow, for no known reason, and Fe(CO)4 with H2, which changes spin, 20,000 times too fast. Its 20 activation energies are off by 7 kJ/mol (42%), which missed. In that order CCSD(T), which lacks that Ti case, is off by 6%, 16%, elevenfold, eightfold and 21%. Four more cases have no calculated rate. Nearly all the rates are of silanes and germanes, and none is of Mo, W, Ru, Rh or Ir, nor of an exchange between centres, a silylation, an addition to an oxo or a transfer of O.", "In 47 random cases with a rate, most of them small, a separate search from other random starts gave one over ten times higher in 1 (2%), by 300,000 times, and over ten times lower in 2.", "DFT refines only the potential's lowest saddle for a stage, unless that fails. "], "molecules": {"Ti(CH3)Br3": {"spin": "singlet", "reacting_bonds": ["Ti–Br 2.32 Å, order 1.17"], "dipole_D": 1.67, "symmetry_number": 3}, "Al(CH3)3": {"spin": "singlet", "reacting_bonds": ["Al–C 1.96 Å, order 1.05"], "dipole_D": 0.01, "symmetry_number": 6}, "Ti(CH3)2Br2": {"spin": "singlet", "reacting_bonds": ["Ti–C 2.02 Å, order 1.19"], "dipole_D": 2.17, "symmetry_number": 2}, "Al(CH3)2Br": {"spin": "singlet", "reacting_bonds": ["Al–Br 2.27 Å, order 1.12"], "charges_e": ["Al +0.55"], "dipole_D": 2.3, "symmetry_number": 2}}, "reaction_enthalpy_at_298_K_kJ_mol": {"ωB97M-V": -2.4, "PW6B95-D3(BJ)": 6.5, "PBE0-D3(BJ)": 4.8, "r²SCAN-D4": 9.0, "CCSD(T)": 8.5, "range": "11.4 kJ/mol, of values near zero", "signs": "differ"}, "of_which_zero_point_kJ_mol": -1.4, "reaction_entropy_at_298_K_J_mol_K": 17.3, "ωB97M-V_reaction_free_energy_at_1_bar_kJ_mol": {"100 °C": -9.2, "200 °C": -11.6, "300 °C": -14.1, "400 °C": -16.8}, "paths": [{"whole_spin": "singlet", "tries": 128, "path": "The lowest found. A lower one may exist.", "stages": [{"saddle_between": "the reactants' complex and an intermediate with both the old and the new bonds, by descents in DFT", "imaginary_mode_cm-1": "76i", "enthalpy_over_the_free_reactants_at_298_K_kJ_mol": {"ωB97M-V": -12.3, "PW6B95-D3(BJ)": -20.6, "PBE0-D3(BJ)": -16.4, "r²SCAN-D4": -11.8, "range": "8.8 kJ/mol, 58% of their mean size", "signs": "agree"}, "of_which_zero_point_kJ_mol": 5.4, "entropy_at_298_K_J_mol_K": -181.3, "parting": ["Ti–Br 2.40 Å, order 0.93", "Al–C 1.98 Å, order 0.98"], "forming": ["Ti–C 3.17 Å, order 0.10", "Al–Br 2.64 Å, order 0.30"], "charge_on_the_first_reactants_atoms_e": 0.19, "structure_Å": "Ti 0.00 0.00 0.00; Br 1.53 -1.74 -0.03; Br 0.58 2.28 0.48; Br -1.36 -0.48 1.80; C -1.36 -0.21 -1.46; H -0.88 -0.14 -2.45; H -1.86 -1.19 -1.33; H -2.08 0.61 -1.33; Al 1.06 2.59 -2.10; C 2.36 4.04 -1.92; H 3.23 3.76 -1.29; H 2.76 4.33 -2.91; H 1.91 4.95 -1.48; C 1.87 0.81 -2.43; H 1.29 -0.13 -2.47; H 2.77 0.62 -1.82; H 2.22 0.95 -3.47; C -0.73 2.97 -2.81; H -1.48 3.16 -2.02; H -0.70 3.88 -3.43; H -1.13 2.16 -3.45"}, {"imaginary_mode_cm-1": "45i", "enthalpy_over_the_free_reactants_at_298_K_kJ_mol": {"ωB97M-V": -9.9, "PW6B95-D3(BJ)": -8.1, "PBE0-D3(BJ)": -6.5, "r²SCAN-D4": 6.6, "range": "16.5 kJ/mol, of values near zero", "signs": "differ"}, "of_which_zero_point_kJ_mol": 6.0, "entropy_at_298_K_J_mol_K": -188.1, "parting": ["Ti–Br 2.83 Å, order 0.36", "Al–C 2.48 Å, order 0.23"], "forming": ["Ti–C 2.13 Å, order 0.98", "Al–Br 2.33 Å, order 0.83"], "charge_on_the_first_reactants_atoms_e": -0.1, "structure_Å": "Ti 0.00 0.00 0.00; Br 2.27 0.56 0.24; Br -1.77 1.50 0.34; Br -0.04 -0.60 2.76; C 0.01 0.07 -2.04; H 0.30 1.10 -2.30; H 0.74 -0.64 -2.45; H -1.00 -0.14 -2.44; Al 0.34 -2.79 2.06; C -0.52 -2.06 -0.15; H -0.99 -2.22 -1.13; H 0.36 -2.73 -0.18; H -1.28 -2.40 0.57; C -1.02 -4.05 2.65; H -0.77 -4.42 3.66; H -1.08 -4.92 1.99; H -2.02 -3.59 2.71; C 2.20 -3.19 1.70; H 2.31 -4.13 1.13; H 2.70 -2.39 1.15; H 2.74 -3.33 2.65"}], "lowest_complexes_found": [{"what": "the products' complex", "enthalpy_over_the_free_reactants_at_298_K_kJ_mol": {"ωB97M-V": -66.8, "PW6B95-D3(BJ)": -64.1, "PBE0-D3(BJ)": -63.2, "r²SCAN-D4": -48.1, "range": "18.7 kJ/mol, 31% of their mean size", "signs": "agree"}, "entropy_at_298_K_J_mol_K": -162.3, "parting": ["Ti–Br 2.63 Å, order 0.58", "Al–C 4.29 Å, order 0.00"], "forming": ["Ti–C 2.03 Å, order 1.22", "Al–Br 2.43 Å, order 0.60"], "other_bonds_between_the_two": ["Br–Al 2.44 Å, order 0.59"], "charge_on_the_first_reactants_atoms_e": 0.03}, {"what": "an intermediate with both the old and the new bonds", "enthalpy_over_the_free_reactants_at_298_K_kJ_mol": {"ωB97M-V": -25.1, "PW6B95-D3(BJ)": -40.7, "PBE0-D3(BJ)": -32.4, "r²SCAN-D4": -21.6, "range": "19.1 kJ/mol, 64% of their mean size", "signs": "agree"}, "entropy_at_298_K_J_mol_K": -194.8, "parting": ["Ti–Br 2.70 Å, order 0.55", "Al–C 2.02 Å, order 0.74"], "forming": ["Ti–C 2.44 Å, order 0.49", "Al–Br 2.38 Å, order 0.67"], "other_bonds_between_the_two": ["Ti–Al 2.66 Å, order 0.23", "Ti–C 2.55 Å, order 0.39"], "charge_on_the_first_reactants_atoms_e": -0.1}]}], "rates": {"°C": [100, 200, 300, 400], "log10_rate_constant_cm3_per_molecule_and_s": {"ωB97M-V": [-14.9, -15.0, -15.0, -15.0], "PW6B95-D3(BJ)": [-15.1, -15.1, -15.1, -15.1], "PBE0-D3(BJ)": [-15.3, -15.3, -15.3, -15.2], "r²SCAN-D4": [-17.2, -16.8, -16.4, -16.2], "range": [2.3, 1.8, 1.4, 1.2]}, "ωB97M-V_log10_chance_per_collision": [-5.4, -5.5, -5.6, -5.6], "ωB97M-V_limited_at_300_°C_by": "a saddle", "ωB97M-V_tunnelling_factor_at_the_highest_saddle": [1.0, 1.0, 1.0, 1.0]}, "doubts": ["Some of these results are doubtful; see the notes after them."], "notes_on_the_results": {"doubts": ["DFT didn't confirm the potential's lowest saddle for a stage of the singlet path, so the one given is from its next, which was up to 39 kJ/mol higher.", "Its highest saddle lies below the free reactants in electronic energy, where transition-state theory overstates the rate. No barrier was sought on the way into the complex before it."]}, "run_times": ["search over shapes, conformers and spins, with the learned potential OrbMol-v2, 4 runs (8 to 13 atoms): 22 to 27 s each on 4 vCPUs (AMD EPYC, Intel Xeon).", "ωB97X-D3(BJ) relaxations and vibrations, and single points in four functionals, in PySCF, 2 runs (8 to 11 atoms): 309 to 639 s each on 8 vCPUs (AMD EPYC).", "ωB97X-D3(BJ) relaxations and vibrations, and single points in four functionals, in PySCF, 2 runs (10 to 13 atoms): 243 to 320 s each on 4 vCPUs (AMD EPYC).", "search for a reaction's path, with the learned potential OrbMol-v2, 2 runs (21 atoms): 476 to 669 s each on 16 vCPUs (AMD EPYC, Intel Xeon).", "ωB97X-D3(BJ) saddle search and vibrations, and single points in four functionals, in PySCF, 2 runs (21 atoms): 3,703 to 8,937 s each on 16 vCPUs (AMD EPYC).", "ωB97X-D3(BJ) relaxation of a complex, its vibrations, and single points in four functionals, in PySCF, 3 runs (21 atoms): 2,321 to 6,816 s each on 16 vCPUs (AMD EPYC, Intel Xeon).", "CCSD(T) in a triple-zeta basis, and MP2 in that and a quadruple-zeta one, in PySCF, 2 runs (8 to 11 atoms): 1,422 to 1,646 s each on 16 vCPUs (AMD EPYC).", "CCSD(T) in a triple-zeta basis, and MP2 in that and a quadruple-zeta one, in PySCF, 2 runs (10 to 13 atoms): 348 to 398 s each on 8 vCPUs (AMD EPYC)."]}